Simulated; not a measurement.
{"series": "Selective deposition: each precursor on a layer of CF₃COOH [trifluoroacetic acid] on amorphous HfO₂ with 6.7 OH per nm²", "what_changes": "the precursor", "about": "These values are gathered from the members' own records, and the series may have further members that aren't given here. A pair of members is compared in the methods that have both. The methods disagree on it if two put it in opposite orders, each by more than any stated margin, and it's otherwise too close to tell if one is within that margin. Signs are counted likewise. A percentage is null where the mean size is within the margin. Agreement between methods doesn't show that they're right.", "quantities": [{"quantity": "the whole precursor's adsorption energy on the full layer, in eV", "methods_and_checks": ["Plane-wave PAW DFT on slabs in the DFT code. Learned potentials proposed the structures, r²SCAN+rVV10 converged them, and any other method is a single point on those. Energies have no zero-point terms. Each member has the fastest of its searched reactions, by transition-state theory at 250 °C and 10 Pa, so the sort can change along the series. A product can fall back until its by-product leaves, or until a further step uses it up, which is assumed to take a second. An H atom that splits off an arriving molecule on a metal is assumed not to return. The layer is one packing in a small periodic cell, on an ideal slab, and a missing molecule repeats in every cell. A real layer has a range of gaps, and boundaries and dirt, and can spread aside to make room. A co-reactant can also change it, as by hydrolysing a silane's remaining ligands. So these numbers don't say whether a real film grows. No barrier in a layer has been checked against a measurement. Forty cases on layers were searched again, from another seed and with twice the effort. In r²SCAN+rVV10, 76 bound states moved by 0.06 eV on average (5% of the binding), and three were lower by 0.2 to 0.9 eV. 126 reactions' tops moved by 0.15 eV (13% of their mean distance from the gas's level): 12 were lower by 0.2 to 1.3 eV, and 14 higher by 0.2 to 1.0. So the fastest rate at 250 °C moved over a hundredfold on 17 of 75 faces. Both searches share their potentials and their rules for sites, and can miss the same path. These are calculated steps on ideal slabs, and no forecast of whether or where a film grows, even where the methods agree. A rule that we built on such steps called 22 of 50 published cases of selective deposition rightly (44%), where always saying “no selectivity” gets 25."], "members": [{"member": "HfCl₄ [hafnium tetrachloride]", "r²SCAN+rVV10": -0.53, "rev-vdW-DF2": -0.38, "optB88-vdW": -0.65, "ωB97M-V": -0.56}, {"member": "HfCp(NMe₂)₃ [(cyclopentadienyl)tris(dimethylamido)hafnium]", "r²SCAN+rVV10": -0.76, "rev-vdW-DF2": -0.55, "optB88-vdW": -0.99, "HSE06-D3(BJ)": -0.6, "ωB97M-V": -0.79}]}, {"quantity": "the energy of the fastest reaction's top on the full layer, from the reactants, in eV", "methods_and_checks": ["Plane-wave PAW DFT on slabs in the DFT code. Learned potentials proposed the structures, r²SCAN+rVV10 converged them, and any other method is a single point on those. Energies have no zero-point terms. Each member has the fastest of its searched reactions, by transition-state theory at 250 °C and 10 Pa, so the sort can change along the series. A product can fall back until its by-product leaves, or until a further step uses it up, which is assumed to take a second. An H atom that splits off an arriving molecule on a metal is assumed not to return. The layer is one packing in a small periodic cell, on an ideal slab, and a missing molecule repeats in every cell. A real layer has a range of gaps, and boundaries and dirt, and can spread aside to make room. A co-reactant can also change it, as by hydrolysing a silane's remaining ligands. So these numbers don't say whether a real film grows. No barrier in a layer has been checked against a measurement. Forty cases on layers were searched again, from another seed and with twice the effort. In r²SCAN+rVV10, 76 bound states moved by 0.06 eV on average (5% of the binding), and three were lower by 0.2 to 0.9 eV. 126 reactions' tops moved by 0.15 eV (13% of their mean distance from the gas's level): 12 were lower by 0.2 to 1.3 eV, and 14 higher by 0.2 to 1.0. So the fastest rate at 250 °C moved over a hundredfold on 17 of 75 faces. Both searches share their potentials and their rules for sites, and can miss the same path. These are calculated steps on ideal slabs, and no forecast of whether or where a film grows, even where the methods agree. A rule that we built on such steps called 22 of 50 published cases of selective deposition rightly (44%), where always saying “no selectivity” gets 25."], "members": [{"member": "HfCl₄ [hafnium tetrachloride]", "note": "O–H* + HfCl₄ → O–HfCl₃* + HCl. Its top is a constrained structure, and no saddle. Somewhere on its path other bonds changed too, or an inhibitor was pushed up. Its products apart lie higher still.", "r²SCAN+rVV10": 0.51, "rev-vdW-DF2": 0.82, "optB88-vdW": 0.5, "HSE06-D3(BJ)": 0.81, "ωB97M-V": 0.63}, {"member": "HfCp(NMe₂)₃ [(cyclopentadienyl)tris(dimethylamido)hafnium]", "note": "[C₂F₃O₂]* + HfCp(NMe₂)₃ → NMe₂* + [C₂F₃O₂]Hf(C₅H₅)(NMe₂)₂*, where the inhibitor's group is in square brackets.", "r²SCAN+rVV10": 0.47, "rev-vdW-DF2": 0.86, "optB88-vdW": 0.3, "HSE06-D3(BJ)": 0.86, "ωB97M-V": 0.21}]}, {"quantity": "the whole precursor's adsorption energy on the layer with one molecule missing, in eV", "methods_and_checks": ["Plane-wave PAW DFT on slabs in the DFT code. Learned potentials proposed the structures, r²SCAN+rVV10 converged them, and any other method is a single point on those. Energies have no zero-point terms. Each member has the fastest of its searched reactions, by transition-state theory at 250 °C and 10 Pa, so the sort can change along the series. A product can fall back until its by-product leaves, or until a further step uses it up, which is assumed to take a second. An H atom that splits off an arriving molecule on a metal is assumed not to return. The layer is one packing in a small periodic cell, on an ideal slab, and a missing molecule repeats in every cell. A real layer has a range of gaps, and boundaries and dirt, and can spread aside to make room. A co-reactant can also change it, as by hydrolysing a silane's remaining ligands. So these numbers don't say whether a real film grows. No barrier in a layer has been checked against a measurement. Forty cases on layers were searched again, from another seed and with twice the effort. In r²SCAN+rVV10, 76 bound states moved by 0.06 eV on average (5% of the binding), and three were lower by 0.2 to 0.9 eV. 126 reactions' tops moved by 0.15 eV (13% of their mean distance from the gas's level): 12 were lower by 0.2 to 1.3 eV, and 14 higher by 0.2 to 1.0. So the fastest rate at 250 °C moved over a hundredfold on 17 of 75 faces. Both searches share their potentials and their rules for sites, and can miss the same path. These are calculated steps on ideal slabs, and no forecast of whether or where a film grows, even where the methods agree. A rule that we built on such steps called 22 of 50 published cases of selective deposition rightly (44%), where always saying “no selectivity” gets 25."], "members": [{"member": "HfCl₄ [hafnium tetrachloride]", "r²SCAN+rVV10": -0.81, "rev-vdW-DF2": -0.53, "optB88-vdW": -0.82, "HSE06-D3(BJ)": -0.79, "ωB97M-V": -0.88}, {"member": "HfCp(NMe₂)₃ [(cyclopentadienyl)tris(dimethylamido)hafnium]", "r²SCAN+rVV10": -0.96, "rev-vdW-DF2": -0.66, "optB88-vdW": -1.17, "HSE06-D3(BJ)": -0.82, "ωB97M-V": -1.02}]}, {"quantity": "the energy of the fastest reaction's top on the layer with one molecule missing, from the reactants, in eV", "methods_and_checks": ["Plane-wave PAW DFT on slabs in the DFT code. Learned potentials proposed the structures, r²SCAN+rVV10 converged them, and any other method is a single point on those. Energies have no zero-point terms. Each member has the fastest of its searched reactions, by transition-state theory at 250 °C and 10 Pa, so the sort can change along the series. A product can fall back until its by-product leaves, or until a further step uses it up, which is assumed to take a second. An H atom that splits off an arriving molecule on a metal is assumed not to return. The layer is one packing in a small periodic cell, on an ideal slab, and a missing molecule repeats in every cell. A real layer has a range of gaps, and boundaries and dirt, and can spread aside to make room. A co-reactant can also change it, as by hydrolysing a silane's remaining ligands. So these numbers don't say whether a real film grows. No barrier in a layer has been checked against a measurement. Forty cases on layers were searched again, from another seed and with twice the effort. In r²SCAN+rVV10, 76 bound states moved by 0.06 eV on average (5% of the binding), and three were lower by 0.2 to 0.9 eV. 126 reactions' tops moved by 0.15 eV (13% of their mean distance from the gas's level): 12 were lower by 0.2 to 1.3 eV, and 14 higher by 0.2 to 1.0. So the fastest rate at 250 °C moved over a hundredfold on 17 of 75 faces. Both searches share their potentials and their rules for sites, and can miss the same path. These are calculated steps on ideal slabs, and no forecast of whether or where a film grows, even where the methods agree. A rule that we built on such steps called 22 of 50 published cases of selective deposition rightly (44%), where always saying “no selectivity” gets 25."], "members": [{"member": "HfCl₄ [hafnium tetrachloride]", "note": "O–H* + HfCl₄ → O–HfCl₃* + HCl. Its top is a constrained structure, and no saddle. Its products apart lie higher still.", "r²SCAN+rVV10": -0.1, "rev-vdW-DF2": 0.12, "optB88-vdW": -0.16, "HSE06-D3(BJ)": -0.01, "ωB97M-V": -0.04}]}]}